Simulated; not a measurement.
{"series": "Adsorption of the dimethylaminosilanes on hydroxylated α-Al₂O₃(0001), with 15.3 bridging OH per nm²", "what_changes": "the number of amino groups", "about": "These values are gathered from the members' own records, and the series may have further members that aren't given here. A pair of members is compared in the methods that have both. The methods disagree on it if two put it in opposite orders, each by more than any stated margin, and it's otherwise too close to tell if one is within that margin. Signs are counted likewise. A percentage is null where the mean size is within the margin. Agreement between methods doesn't show that they're right.", "quantities": [{"quantity": "adsorption energy, in eV", "methods_and_checks": ["Plane-wave PAW DFT, with one adsorbate in a periodic slab's cell. A learned potential proposed the poses, r²SCAN+rVV10 relaxed the best, and the other functionals took its lowest structure, which they relaxed again on metals and left as it was elsewhere, so another form may be lower in them. Each value is for the lowest structure found in which the adsorbate stays whole, counted from the clean slab and the free adsorbate, and is negative for binding. A member that reacted in every start, or in effect in its lowest structure, is missing. Reactions weren't searched for and no barrier was calculated, so a member with no remark on a lower product may be only metastable too. Members can also differ in their cell, as each one's coverage shows, and unlike surfaces in their slab's thickness and in how fully they're ended."], "members": [{"member": "SiH4", "note": "0.7 per nm²; no bond to the surface; its class is unchecked against measurements", "r²SCAN+rVV10": -0.3, "rev-vdW-DF2": -0.28, "RPBE-D3": -0.33, "HSE06-D3": -0.37, "ωB97M-V": -0.34}, {"member": "SiH2(NMe2)2", "note": "0.7 per nm²; hydrogen-bonded; its class is unchecked against measurements", "r²SCAN+rVV10": -0.68, "rev-vdW-DF2": -0.61, "RPBE-D3": -0.73, "HSE06-D3": -0.75, "ωB97M-V": -0.74}, {"member": "SiH(NMe2)3", "note": "0.7 per nm²; hydrogen-bonded; its class is unchecked against measurements", "r²SCAN+rVV10": -0.87, "rev-vdW-DF2": -0.77, "RPBE-D3": -0.9, "HSE06-D3": -0.99, "ωB97M-V": -0.9}, {"member": "Si(NMe2)4", "note": "0.7 per nm²; hydrogen-bonded; its class is unchecked against measurements", "r²SCAN+rVV10": -0.9, "rev-vdW-DF2": -0.79, "RPBE-D3": -0.95, "HSE06-D3": -1.02, "ωB97M-V": -0.95}], "agreement": {"margin": 0.05, "all methods": {"on_each_member's_sign": {"agree": 4, "disagree": 0}, "on_each_pair's_order": {"agree": 5, "disagree": 0, "too_close_to_tell": 1}}, "rev-vdW-DF2 against r²SCAN+rVV10": {"on_each_member's_sign": {"agree": 4, "disagree": 0}, "on_each_pair's_order": {"agree": 5, "disagree": 0, "too_close_to_tell": 1}, "mean_difference": 0.075, "mean_absolute_difference_as_percent_of_the_mean_size": 10.9, "mean_absolute_difference_in_changes_between_members_as_percent_of_their_mean_size": 15.1}, "RPBE-D3 against r²SCAN+rVV10": {"on_each_member's_sign": {"agree": 4, "disagree": 0}, "on_each_pair's_order": {"agree": 5, "disagree": 0, "too_close_to_tell": 1}, "mean_difference": -0.04, "mean_absolute_difference_as_percent_of_the_mean_size": 5.8, "mean_absolute_difference_in_changes_between_members_as_percent_of_their_mean_size": 4.0}, "HSE06-D3 against r²SCAN+rVV10": {"on_each_member's_sign": {"agree": 4, "disagree": 0}, "on_each_pair's_order": {"agree": 5, "disagree": 0, "too_close_to_tell": 1}, "mean_difference": -0.095, "mean_absolute_difference_as_percent_of_the_mean_size": 13.8, "mean_absolute_difference_in_changes_between_members_as_percent_of_their_mean_size": 10.1}, "ωB97M-V against r²SCAN+rVV10": {"on_each_member's_sign": {"agree": 4, "disagree": 0}, "on_each_pair's_order": {"agree": 5, "disagree": 0, "too_close_to_tell": 1}, "mean_difference": -0.045, "mean_absolute_difference_as_percent_of_the_mean_size": 6.5, "mean_absolute_difference_in_changes_between_members_as_percent_of_their_mean_size": 5.0}}}]}